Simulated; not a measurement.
{"formula": "Mn4GeAs3", "space_group": "Pmm2", "property": "plasma frequency and Fermi velocity", "method": {"name": "r²SCAN", "program": "The DFT code and BoltzTraP2 26.3.1", "known_error": "In our tests on 28 metals, its plasma frequencies missed the measured ones by 13% in the median and were mostly too high, most of all in the magnets Fe and FeSn, at 1.7 and 2.6 times the measured."}, "notes": ["BoltzTraP2 interpolated the bands from 1664 irreducible k-points. The sums over the Fermi surface are at 300 K, without spin–orbit coupling. The plasma frequency is Drude's, unscreened. All electrons are taken to have one mean free path λ, which isn't calculated. Correlations that make electrons heavier are left out.", "These are the figures of the magnetic order that is given, and can change much with that order.", "The remaining notes are on the crystal's structure and ground state.", "r²SCAN can give a metal moments that are too large, or that the real one lacks, and can choose the wrong order.", "r²SCAN's large moments on Mn made several metals' volumes over 5% too large in our tests."], "values": {"plasma_frequency_eV": 4.63, "rms_fermi_velocity_1e5_m_per_s": 5.92, "resistivity_times_mean_free_path_1e-16_ohm_m2": 14.6, "lowest_plasma_frequency_eV": 4.44, "highest_plasma_frequency_eV": 4.74, "resistivity_times_mean_free_path_along_best_axis_1e-16_ohm_m2": 13.4, "resistivity_times_mean_free_path_along_worst_axis_1e-16_ohm_m2": 16.1, "spin_polarisation_of_current_percent": 45}, "structure": {"cell": {"a": 3.723, "b": 5.7, "c": 6.435}, "sites": [["Mn", "2g", 0, 0.2502, 0], ["Mn", "2h", 0.5, 0.2479, 0.5007], ["Ge", "1a", 0, 0, 0.3335], ["As", "1b", 0, 0.5, 0.6641], ["As", "1c", 0.5, 0, 0.8345], ["As", "1d", 0.5, 0.5, 0.1695]], "relaxed_in": "r²SCAN", "starting_structure": "a guess, made by putting other elements into another crystal's structure, and relaxing or resizing it with learned potentials"}, "ground_state": {"method": "r²SCAN", "program": "dft", "energy_above_hull_meV_per_atom": 12, "magnetic_order": "ferromagnetic"}, "notes_on_the_results": {"notes": ["The plasma frequency is 4.74 eV along b, 4.71 along a and 4.44 along c, with a root mean square of 4.63.", "The resistivity times λ is 13.4 × 10⁻¹⁶ Ω m² along b, 14.5 along a and 16.1 along c, with a harmonic mean of 14.6.", "The mean plasma frequency is 3.95 eV for the majority spin and 2.42 eV for the minority spin, which add in squares. In these sums the two spins have 0.22 and 0.18 states per eV and atom, with root-mean-square velocities of 6.79 and 4.62 × 10⁵ m/s. With one relaxation time, the current's spin polarisation is 45%, in favour of the majority spin."]}, "run_times": {"this_property": ["r²SCAN single point with band energies, 9 runs (8 atoms, 704 k-points, spin-polarised): from 31 s (bands at 105 k-points) to 57 s (bands at 648 k-points) on 16 vCPUs, summing to 6.8 min.", "BoltzTraP2, band interpolation and Boltzmann transport, 4 runs (8 atoms, 10 bands): from 10 s (105 irreducible k-points) to 30 s (1,664 irreducible k-points) on 4 vCPUs (AMD EPYC), summing to 72 s.", "Together these used 1.9 vCPU-hours."]}}